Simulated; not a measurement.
{"formula": "GeO", "space_group": "Pbcm", "property": "lattice thermal conductivity", "of": {"temperature_K": 300}, "method": {"name": "harmonic phonons by finite displacements in r²SCAN+rVV10", "program": "Our DFT code for the forces and phonopy 4.13 for the interpolation, with our own scripts for the force constants and sums", "known_error": "In our tests of r²SCAN, 11 of 136 crystals with a measured structure had an imaginary mode, and in 7 crystals whose lowest mode was at 20i to 73i cm⁻¹, VASP's lay within 9 cm⁻¹ of it."}, "notes": ["The remaining notes are on the crystal's structure and ground state.", "The gap in r²SCAN+rVV10 is typically 20 to 30% too narrow, by our tests."], "caution": "The crystal's structure or ground state is in some doubt; see the notes after the results.", "values": {"conductivity_W_per_m_K": null}, "structure": {"cell": {"a": 5.424, "b": 5.008, "c": 4.371}, "sites": [["Ge", "4d", 0.2164, 0.0269, 0.25], ["O", "4d", 0.1161, 0.3957, 0.25]], "relaxed_in": "r²SCAN+rVV10", "starting_structure": "a guess, made by putting other elements into another crystal's structure, and relaxing or resizing it with learned potentials"}, "ground_state": {"method": "r²SCAN+rVV10", "program": "our DFT code", "energy_above_hull_meV_per_atom": 278, "magnetic_order": "none"}, "notes_on_the_results": {"notes": ["No conductivity was calculated, since the Boltzmann equation needs every phonon to be real.", "There are imaginary modes at 5 of the 9 wavevectors that were calculated. The lowest calculated mode is 260i cm⁻¹ at Γ. It has 82% of its kinetic energy on O and 18% on Ge, and moves the atoms mostly along c. O moves furthest. So the crystal would distort at 0 K.", "The remaining notes are on the crystal's structure and ground state.", "Another structure of this formula, one built by analogy with a form of PbO, in space group Pca2_1, lies 108 meV per atom below the crystal."]}, "run_times": {"this_property": ["Our DFT code, r²SCAN+rVV10 single point, 9 runs (8 atoms, 128 k-points): 10 to 18 s each on 4 vCPUs (AMD EPYC), summing to 2.4 min.", "Our DFT code, r²SCAN+rVV10 single point, 36 runs: from 8 s (16 atoms, 64 k-points) to 27 s (32 atoms, 32 k-points) on 16 vCPUs (AMD EPYC), summing to 8.2 min.", "Our DFT code, r²SCAN DFPT permittivity and Born charges with their ground state (8 atoms, 72 k-points, further k-points of its own for the field's response): 20 s on 4 vCPUs (AMD EPYC).", "phonopy, phonon spectrum and thermal properties from given force constants (8 atoms): 2 s on 4 vCPUs (Intel Xeon).", "phonopy, phonon density of states from given force constants (8 atoms): 1 s on 4 vCPUs (Intel Xeon).", "Together these used 2.4 vCPU-hours."]}}